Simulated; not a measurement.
{"formula": "Ta3MoS6", "space_group": "P6_322", "property": "orbital make-up of the electronic states", "method": {"name": "r²SCAN, with Löwdin's projections of the states", "program": "our DFT code", "known_error": "In our tests on 61 crystals, our DFT code and VASP agreed within 0.05 eV on a centre and 1 point on a share nine times in ten, but another choice of orbitals often changes a share by 10 to 60% of itself, and typically moves a centre by 0.1 eV, or by 0.3 for an early metal's d and 0.7 for a metal's p."}, "notes": ["Our DFT code projects the states on free atoms' orbitals, made orthogonal by Löwdin's method, and our own script averages over energy, so counts and shares are approximate.", "A shell's centre is the mean energy of the middle 80% of its filled states, over all its element's atoms, and its marks are the means around their 10% and 90% points. Its count includes its share of the bonds, so a formally empty shell has one too.", "Energies are from the Fermi level, and states are counted down to −17 eV. A shell may have gaps between its marks, so its centre is a mean and needn't be a level. Weight in a distant band can pull a mark far out, and the centre too.", "Densities of states are of both spins, and are converged to about 5%, except beside narrow peaks and in dips. Those at the Fermi level are averaged over about 0.1 eV, so beside a steep edge they take in its tail.", "The rest of the states lies in shells that aren't named, such as most elements' outer s, or in no orbital, as between the atoms. Most metals' empty p shells aren't projected on, so their neighbours' counts and shares take in part of that weight.", "These states are calculated without spin–orbit coupling, which would split Ta 5d.", "The remaining notes are on the crystal's structure and ground state.", "r²SCAN can give a metal moments that are too large, or that the real one lacks, and can choose the wrong order."], "caution": "The crystal's structure or ground state is in some doubt; see the notes after the results.", "values": {"filled_shells": {"Ta 5d": {"electrons_per_atom": 4.0, "centre_eV": null, "lower_mark_eV": null, "upper_mark_eV": -1.1}, "Mo 4d": {"electrons_per_atom": 5.3, "centre_eV": -3.03, "lower_mark_eV": -8.3, "upper_mark_eV": -0.4}, "S 3p": {"electrons_per_atom": 4.4, "centre_eV": -4.98, "lower_mark_eV": -7.1, "upper_mark_eV": -3.0}}, "states_at_the_fermi_level_per_eV_per_atom": 0.099, "mean_states_per_eV_per_atom_in_ranges_from_the_fermi_level": {"−1.5 to 0 eV": 0.39, "−0.3 to 0 eV": 0.17, "0 to 0.3 eV": 0.33, "0 to 1.5 eV": 0.36}, "shares_at_the_fermi_level_percent": {"Mo 4d": 57, "Ta 5d": 24, "S 3p": 12, "the rest": 6}, "states_at_the_fermi_level_per_eV_per_atom_of_its_element": {"Ta 5d": 0.08, "Mo 4d": 0.56, "S 3p": 0.021}}, "structure": {"cell": {"a": 5.76, "c": 12.338}, "sites": [["Ta", "2a", 0, 0, 0], ["Ta", "4f", "1/3", "2/3", 0.5026], ["Mo", "2c", "1/3", "2/3", 0.25], ["S", "12i", 0.0024, 0.3339, 0.127]], "relaxed_in": "r²SCAN", "starting_structure": "a guess, made by putting other elements into another crystal's structure, and relaxing or resizing it with learned potentials"}, "ground_state": {"method": "r²SCAN", "program": "our DFT code", "energy_above_hull_meV_per_atom": 21, "magnetic_order": "antiferromagnetic"}, "notes_on_the_results": {"notes": ["Part of Ta 5d lies far down, among the s bands, which pull its lower mark down to −10.3 eV, and can pull its centre too, which comes out at −3.92 eV, so neither is given as a value.", "Within 1.5 eV of the Fermi level the density of states, per eV and atom and averaged over about 0.1 eV, is highest (0.80) at the lower end of that range. Within 1.5 eV of the Fermi level it is lowest (0.093) at −0.05 eV.", "The remaining notes are on the crystal's structure and ground state.", "The ground state's bands, in r²SCAN, touch or overlap only slightly, and that functional can close a real gap."]}, "run_times": {"this_property": ["Our DFT code, r²SCAN single point with density of states (40 atoms, 72 k-points, 504-point k-mesh for the density of states, spin-polarised): 24 min on 16 vCPUs (AMD EPYC)."]}}